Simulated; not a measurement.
{"film": "amorphous In–Ga–Zn oxide (In:Ga:Zn = 3:2:1)", "defect": "one added O", "series": "Added O atoms in amorphous In–Ga–Zn oxide (In:Ga:Zn = 3:2:1), from site to site", "method": "Plane-wave PAW DFT in our DFT code, at the one k-point (¼, ¼, ¼) and at the film's own fixed lattice. r²SCAN found the structures, with the middle of a smooth cutoff at 330 eV in the searches and then at 540 eV. HSE06, DD-PBE0 and HISS are single points at those structures, at 510 eV. DD-PBE0 has 1/ε∞ = 0.267 of exact exchange, by the film's calculated ε∞, and HISS is a double range-separated hybrid. An even number of electrons was relaxed without spin, and then tested for a lower magnetic state in r²SCAN, but in the hybrids only at a peroxide's saddles with a narrow gap. \"HSE06, relaxed\" is no single point, but has each structure converged again in HSE06. At each charge DFT relaxed starting structures about the site. Where a first round of those gave a form of the wanted sort, with an even number of electrons, a learned potential proposed more. The lowest form of that sort was taken, which needn't be the lowest in the cell. Where hops were searched, it then settled, step by step, into any lower minimum that it reaches with its charge kept, either over less than 0.2 eV or, if that minimum is no hop away, by a way no higher than its lowest hop. The film wasn't annealed about it. At −2 the added O is an oxide ion like the rest, and is taken to be the one that is left over when all O are matched to the perfect film's sites by the least movement. At 0 two O are bonded, as a peroxide. The first starts lay within about 3.5 Å of the chosen O, and were followed wherever they relaxed to. The charge −1, which has one hole within 4.2 Å of the added O, was searched from their forms. A single hole counts as trapped if two atoms have at least 0.45 of its spin in r²SCAN, by Hirshfeld's moments. r²SCAN tends to spread a hole, and to distort the film too little about it. It may find none where a hybrid would, and the hybrids' single points may bind one too weakly. That, or a missed form, would make the correlation energy U too low. So a hole was also relaxed in HSE06 directly, with the metals pushed back from one O near the defect, and the spin set there. It began from r²SCAN's lowest minimum, or from the form with no hole, and r²SCAN's starts may include its result. In \"HSE06, relaxed\", levels and comparisons between sites take the lower of the two forms, unless that hole went over 4.2 Å away. Where it's over 0.1 eV the lower, those comparisons leave out the other methods' values that involve this charge, as a film's means always do. They leave out those values in every method where HSE06's hole didn't stay at the defect, and r²SCAN's lies over 0.2 eV above one that spread or went elsewhere. A hop moves the defect by over 1.5 Å, or changes which anions are bonded to each other. It keeps its charge all the way, and in r²SCAN has a barrier back of at least 0.15 eV. Ways on which the charge leaves for a band weren't aimed at, and don't count. An oxide ion often moves by pushing on the next, so any O within 3 Å of it may make that move. But where the spare's own place moves no more than 1.5 Å, it's called a rearrangement, and isn't ranked among the ion's hops. A peroxide's paths were searched without spin, so a lower one on which its two holes part would be missed. A hop's barrier is r²SCAN's highest saddle over the start, with no zero-point energy or correction for images. Where it has several, those within 0.1 eV of that one were tested too, and some lower ones, as where its prefactor is large. So was every saddle at which a peroxide's bond is over 1.6 Å long, or shared with a third O, as the hybrids raise those. Its rate adds the waiting time over any of them that lengthens the wait by a quarter or more in some method. An untested one may still be the slowest. A rate is along that one way, and counts no time in any minimum but the start. A hop's end may fall further. A single hop may be undone, so these aren't the activation energies of diffusion. Climbing-image nudged elastic bands (NEBs) ran towards the likeliest neighbouring minima. A saddle was sought at each hump, and any that converged was relaxed down both sides, until saddles, or NEBs with no hump, joined the two ends, or a few rounds had run. The lowest hops found are given, with each sort of end in turn. Rates are from harmonic transition-state theory with quantum modes and no thermal expansion, times Skodje and Truhlar's tunnelling factor for a parabolic barrier. A prefactor is one saddle's rate divided by exp(−barrier/kT), so it includes the zero-point energy, which the barrier leaves out. Every method's rate has r²SCAN's prefactor, in which any other mode within 15 cm⁻¹ of zero counts as 15. The modes are the whole cell's, at the lower cutoff. Structures and charges are r²SCAN's. A way that was still unjoined after a few rounds of NEBs was dropped, unless those put it under every joined hop, in which case more were run. In, Ga and Zn count as bonded to O, F or N within 2.65, 2.35 and 2.5 Å, and to Cl within 0.35 more. Two anions are bonded within 2.1 Å, or 2.3 with Cl. A metal's count of O leaves out an added O₂. Its bond to O is broken or made if it passes that length by 0.15 Å on both sides.", "film's_making": "The film is modelled by 8 cubic, periodic and stoichiometric cells of 174 atoms, with no surface and no hydrogen of their own. A learned potential cooled each from a melt, at 10 K/ps from 1,900 to 700 K, at no pressure. r²SCAN relaxed the cells to zero pressure, though a cube keeps a shear stress of about 1 GPa, and aged them: it put a vacancy (neutral, and +2) or a proton at each O, or a hydride beside each metal atom, relaxed, undid that and relaxed again, and kept any form that was over 0.04 eV lower with no O–O or metal–metal bond. A wider search can still find lower ones. A sputtered or ALD film isn't made so, and its structure may differ.", "known_errors": "At 14 sites of seven such defects in two compositions, r²SCAN's search was repeated with about twice the starts and paths. Two, of F and Cl in an O's place, found lower starts and hadn't ended. Of the others' 14 lowest barriers, eight stayed within 0.05 eV, and six fell, by 3 to 23%, so a lower hop is often missed. Converged again in cells four times as large, in r²SCAN at the lower cutoff, 13 barriers moved by 0.06 eV (root mean square; 4% of their mean), and one of them by about 20%. Another, which moves 26 atoms, didn't converge there. At the same structures, 94 r²SCAN barriers, none of them O₂'s, differed in VASP by 0.05 eV (root mean square; 4% of their mean), and the oxide ion's by 9%. Against the RPA at the same structures, 131 barriers of F, Cl, N₂ and the oxide ion differed by 8% in r²SCAN, 4% in HSE06, 5% in DD-PBE0 and 14% in HISS (root mean squares, over their mean of 1.3 eV). But 31 of a peroxide were on average 5% under the RPA's in r²SCAN, and 28% over it in HSE06, 33% in DD-PBE0 and 55% in HISS. These defects' prefactors weren't tested, and nor was the harmonic approximation.", "lab_check": "We know of no measured barrier or rate that is surely this defect's, so these values are unchecked.", "cell": {"atoms": "In36 Ga24 Zn12 O102", "side_Å": 13.09, "film's_density_g/cm³": 6.15}, "site": "cell 6, site 150, an O that was chosen at random, apart from its cell's others", "charges": [{"charge": "−2", "start": {"it_is": "an oxide ion", "its_anions": [{"atom": "O", "its_metals_(and_how_many_O_each_has)": "Ga at 1.90 Å (4 O), In at 2.12 Å (6 O), In at 2.18 Å (7 O)", "Bader_charge_e": -1.32}]}, "other_charges'_lowest_forms,_with_electrons_at_the_conduction_edge": {"0": {"away_Å": 5.8, "over_this_start,_with_that_move_but_no_barrier_eV": {"r²SCAN": 1.88, "HSE06": 2.12, "DD-PBE0": 2.87, "HISS": 2.98, "HSE06, relaxed": 2.21}}, "−1": {"away_Å": 5.0, "over_this_start,_with_that_move_but_no_barrier_eV": {"r²SCAN": 0.92, "HSE06": 1.14, "DD-PBE0": 1.51, "HISS": 1.5, "HSE06, relaxed": 1.18}}}, "search": "22 relaxations at neighbouring places, 25 NEBs and 23 saddles, some of which may be the same, with some steps of its lowest way taken from another search in this cell, whose relaxations and NEBs aren't in these counts", "hops": [{"hop": "the spare oxide ion moves on", "the_spare's_place_moves,_whichever_O_takes_it,_by_Å": 3.78, "saddles_on_the_way": 3, "film's_change": {"furthest_move": "O by 1.77 Å", "move_over_0.5_Å": "4 O, 1 Ga and 2 In", "bonds_broken": "5 In–O and 1 Ga–O", "bonds_made": "4 In–O and 1 Ga–O"}, "saddle": {"its_unstable_mode_moves_most": "O", "moving_O's_metals": "In at 2.06 Å (6 O), In at 2.08 Å (6 O)", "atoms_within_3.5_Å_of_the_moving_O_xyz": "O 0.00 0.00 0.00; In -0.84 -1.36 -1.30; In 1.84 0.94 0.23; O -2.37 0.04 -1.22; In -2.60 -0.02 0.99; O 1.02 1.67 2.03; O 2.66 -1.19 0.57; O -1.39 -0.54 2.57; O -1.95 -2.26 0.52; Ga 1.56 -2.61 0.42; O 0.99 -2.59 -1.31; O 2.39 0.68 -1.86; O -0.41 3.09 -0.39; In -1.84 2.04 -1.54; Ga -0.18 0.76 3.09; O 0.10 -0.64 -3.17; O 0.63 -2.77 2.00", "imaginary_wavenumber_cm⁻¹": 45}, "end": {"it_is": "an oxide ion", "its_anions": [{"atom": "O", "its_metals_(and_how_many_O_each_has)": "Zn at 1.98 Å (5 O), In at 2.08 Å (5 O), In at 2.17 Å (6 O)", "Bader_charge_e": -1.29}]}, "end_over_the_start_eV": {"r²SCAN": -0.06, "HSE06": -0.07, "DD-PBE0": -0.08, "HISS": -0.16, "HSE06, relaxed": -0.07}, "barrier_eV": {"r²SCAN": 0.34, "HSE06": 0.37, "DD-PBE0": 0.37, "HISS": 0.38, "HSE06, relaxed": 0.37}, "barrier's_range_across_methods": {"eV": 0.04, "percent_of_their_mean": 10}, "zero-point_change_eV": -0.02, "rates": {"100 °C": {"prefactor_THz": 9.3, "log10_of_the_rate_per_second": {"r²SCAN": 8.4, "HSE06": 8.0, "DD-PBE0": 8.0, "HISS": 7.9, "HSE06, relaxed": 8.0}, "range_in_decades": 0.5}, "250 °C": {"prefactor_THz": 8.8, "log10_of_the_rate_per_second": {"r²SCAN": 9.7, "HSE06": 9.4, "DD-PBE0": 9.4, "HISS": 9.3, "HSE06, relaxed": 9.4}, "range_in_decades": 0.3}, "400 °C": {"prefactor_THz": 8.7, "log10_of_the_rate_per_second": {"r²SCAN": 10.4, "HSE06": 10.2, "DD-PBE0": 10.2, "HISS": 10.1, "HSE06, relaxed": 10.2}, "range_in_decades": 0.3}}}, {"hop": "the spare oxide ion moves on", "the_spare's_place_moves,_whichever_O_takes_it,_by_Å": 3.39, "saddles_on_the_way": 4, "film's_change": {"furthest_move": "O by 2.75 Å", "move_over_0.5_Å": "11 O, 1 Ga and 1 In", "bonds_broken": "5 In–O, 3 Ga–O and 1 Zn–O", "bonds_made": "9 In–O, 3 Ga–O and 1 Zn–O"}, "saddle": {"its_unstable_mode_moves_most": "O", "moving_O's_metals": "Ga at 1.94 Å (5 O), In at 2.13 Å (6 O), In at 2.64 Å (6 O)", "atoms_within_3.5_Å_of_the_moving_O_xyz": "O 0.00 0.00 0.00; Ga 0.01 -0.37 1.91; In 2.04 -0.19 -0.58; In -1.22 2.31 0.40; O 1.89 -0.60 1.78; In -2.49 -0.96 0.06; O -1.11 1.16 2.21; O -1.41 -1.79 1.64; O -0.66 2.45 -1.56; O -2.76 1.08 -0.51; O -2.01 -0.97 -2.09; In -1.86 1.07 -2.56; O 2.61 1.85 -1.40", "imaginary_wavenumber_cm⁻¹": 59}, "end": {"it_is": "an oxide ion", "its_anions": [{"atom": "O", "its_metals_(and_how_many_O_each_has)": "Zn at 1.90 Å (5 O), Ga at 1.93 Å (5 O), In at 2.21 Å (5 O)", "Bader_charge_e": -1.3}]}, "end_over_the_start_eV": {"r²SCAN": 1.02, "HSE06": 1.16, "DD-PBE0": 1.19, "HISS": 1.43, "HSE06, relaxed": 1.16}, "barrier_eV": {"r²SCAN": 1.2, "HSE06": 1.32, "DD-PBE0": 1.35, "HISS": 1.61, "HSE06, relaxed": 1.31}, "barrier's_range_across_methods": {"eV": 0.41, "percent_of_their_mean": 30}, "zero-point_change_eV": -0.09, "other_saddles_that_slow_it": [{"over_r²SCAN's_highest_eV": {"r²SCAN": -0.07, "HSE06": -0.05, "DD-PBE0": -0.05, "HISS": -0.05}, "imaginary_wavenumber_cm⁻¹": 69, "zero-point_change_eV": -0.09, "prefactor_THz": {"100 °C": 300.0, "250 °C": 210.0, "400 °C": 180.0}}], "rates": {"100 °C": {"prefactor_THz": 240.0, "log10_of_the_rate_per_second": {"r²SCAN": -1.9, "HSE06": -3.4, "DD-PBE0": -3.9, "HISS": -7.5, "HSE06, relaxed": -3.4}, "range_in_decades": 5.6}, "250 °C": {"prefactor_THz": 170.0, "log10_of_the_rate_per_second": {"r²SCAN": 2.6, "HSE06": 1.5, "DD-PBE0": 1.1, "HISS": -1.4, "HSE06, relaxed": 1.5}, "range_in_decades": 4.0}, "400 °C": {"prefactor_THz": 140.0, "log10_of_the_rate_per_second": {"r²SCAN": 5.1, "HSE06": 4.2, "DD-PBE0": 3.9, "HISS": 2.0, "HSE06, relaxed": 4.2}, "range_in_decades": 3.1}}, "notes": ["Its rates count the other saddle given too, while the barrier and the prefactor beside them are those of r²SCAN's highest alone. A height over it is from single points at both saddles, as the search left them, with spin tested only at a narrow gap. Relaxed HSE06 takes HSE06's.", "Much of the cell rearranges on the way, so its barrier and prefactor may depend strongly on the cell's size."]}], "barriers_of_the_other_hops_that_were_found,_in_r²SCAN_at_the_lower_cutoff_eV": [1.24, 1.27, 1.58]}, {"charge": "0", "start": {"it_is": "a peroxide ion", "bonds": ["O–O at 1.462 Å"], "its_anions": [{"atom": "O", "its_metals_(and_how_many_O_each_has)": "In at 2.14 Å (5 O), In at 2.14 Å (6 O)", "Bader_charge_e": -0.69}, {"atom": "O", "its_metals_(and_how_many_O_each_has)": "Zn at 1.96 Å (4 O), In at 2.24 Å (6 O), Zn at 2.30 Å (5 O)", "Bader_charge_e": -0.7}]}, "other_charges'_lowest_forms,_with_electrons_at_the_conduction_edge": {"−1": {"away_Å": 2.2, "over_this_start,_with_that_move_but_no_barrier_eV": {"r²SCAN": -0.96, "HSE06": -0.99, "DD-PBE0": -1.37, "HISS": -1.47, "HSE06, relaxed": -1.03}}, "−2": {"away_Å": 5.8, "over_this_start,_with_that_move_but_no_barrier_eV": {"r²SCAN": -1.88, "HSE06": -2.12, "DD-PBE0": -2.87, "HISS": -2.98, "HSE06, relaxed": -2.21}}}, "search": "36 relaxations at neighbouring places, 16 NEBs and 20 saddles, some of which may be the same", "hops": [{"hop": "the O–O bond passes to another pair of O", "saddles_on_the_way": 2, "film's_change": {"furthest_move": "O by 1.87 Å", "move_over_0.5_Å": "2 O and 1 In", "bonds_broken": "4 In–O and 1 Zn–O", "bonds_made": "4 In–O"}, "saddle": {"its_unstable_mode_moves_most": "O", "bonds": ["O–O at 1.798 Å"], "its_anions": [{"atom": "O", "its_metals_(and_how_many_O_each_has)": "In at 2.09 Å (6 O), In at 2.11 Å (7 O), Zn at 2.43 Å (5 O)", "Bader_charge_e": -0.71}, {"atom": "O", "its_metals_(and_how_many_O_each_has)": "Zn at 1.96 Å (5 O), In at 2.36 Å (6 O), In at 2.46 Å (7 O), In at 2.56 Å (6 O)", "Bader_charge_e": -0.93}], "moving_O's_metals": "In at 2.09 Å (6 O), In at 2.11 Å (7 O), Zn at 2.43 Å (5 O)", "atoms_within_3.5_Å_of_the_moving_O_xyz": "O 0.00 0.00 0.00; O -1.06 0.17 1.45; In 1.43 -0.42 1.47; In -1.57 -1.34 -0.43; O 1.47 0.12 -1.60; Zn -1.00 2.04 0.87; O 0.62 2.62 -0.04; Ga 0.95 1.89 -1.70; O -2.52 0.34 -1.32; O 2.45 -1.85 0.33; O -0.59 -3.13 0.26; O -0.82 -1.17 -2.86; Ga -1.59 0.54 -2.88; O 0.65 -2.11 2.56; O -0.58 2.07 -2.76", "imaginary_wavenumber_cm⁻¹": 264}, "end": {"it_is": "a peroxide ion", "bonds": ["O–O at 1.466 Å"], "its_anions": [{"atom": "O", "its_metals_(and_how_many_O_each_has)": "Ga at 2.05 Å (5 O), In at 2.19 Å (5 O)", "Bader_charge_e": -0.7}, {"atom": "O", "its_metals_(and_how_many_O_each_has)": "In at 2.17 Å (6 O), In at 2.19 Å (6 O)", "Bader_charge_e": -0.71}]}, "end_over_the_start_eV": {"r²SCAN": -0.79, "HSE06": -0.79, "DD-PBE0": -0.8, "HISS": -0.85, "HSE06, relaxed": -0.81}, "barrier_eV": {"r²SCAN": 0.51, "HSE06": 0.77, "DD-PBE0": 0.79, "HISS": 0.88, "HSE06, relaxed": 0.8}, "barrier's_range_across_methods": {"eV": 0.36, "percent_of_their_mean": 48}, "zero-point_change_eV": -0.01, "rates": {"100 °C": {"prefactor_THz": 20.0, "log10_of_the_rate_per_second": {"r²SCAN": 6.3, "HSE06": 2.9, "DD-PBE0": 2.6, "HISS": 1.4, "HSE06, relaxed": 2.5}, "range_in_decades": 4.9}, "250 °C": {"prefactor_THz": 20.0, "log10_of_the_rate_per_second": {"r²SCAN": 8.4, "HSE06": 5.9, "DD-PBE0": 5.7, "HISS": 4.9, "HSE06, relaxed": 5.6}, "range_in_decades": 3.5}, "400 °C": {"prefactor_THz": 21.0, "log10_of_the_rate_per_second": {"r²SCAN": 9.5, "HSE06": 7.5, "DD-PBE0": 7.4, "HISS": 6.7, "HSE06, relaxed": 7.4}, "range_in_decades": 2.7}}}], "barriers_of_the_other_hops_that_were_found,_in_r²SCAN_at_the_lower_cutoff_eV": [0.87, 1.04, 1.25, 1.36, 1.57, 1.61, 1.68, 1.92], "notes": ["r²SCAN's search also met a minimum 0.80 eV under the start, with the defect 3.0 Å away and 3 of the atoms moved by over 0.5 Å.", "In r²SCAN, HSE06, DD-PBE0, HISS and relaxed HSE06, another charge's lowest form lies under the top of every hop that was found, so it may sooner change its charge in a film that has free electrons. Doing so in place may take more."]}], "note_on_the_runs": "A run of rough relaxations has up to four, with the time of all and the steps of the longest.", "run_times": ["rough r²SCAN relaxations of a search, in our DFT code, 15 runs (175 atoms): 411 to 2,093 s each on 4 vCPUs (AMD EPYC, AMD EPYC 9755, Intel Xeon).", "rough r²SCAN bands, with their saddles and descents, in our DFT code, 41 runs (175 atoms): 189 to 4,182 s each on 4 vCPUs (AMD EPYC, AMD EPYC 9755, Intel Xeon).", "r²SCAN saddle search and single point, in our DFT code, 3 runs (175 atoms): 303 to 499 s each on 8 vCPUs (AMD EPYC, AMD EPYC 9755).", "single points in HSE06, DD-PBE0, HISS, with the search for lower states, in our DFT code, 6 runs (175 atoms): 39 to 47 s each on one H100.", "HSE06 saddle search and single point, in our DFT code, 3 runs (175 atoms): 32 to 36 s each on one H100.", "r²SCAN relaxation and single point, in our DFT code, 3 runs (175 atoms): 185 to 235 s each on 8 vCPUs (AMD EPYC, Intel Xeon).", "HSE06 relaxation and single point, in our DFT code, 3 runs (175 atoms): 23 to 29 s each on one H100.", "the whole cell's rough r²SCAN force constants, by finite differences, in our DFT code, 7 runs (175 atoms): 195 to 239 s each on one H100.", "single points in r²SCAN, HSE06, DD-PBE0, HISS, with the search for lower states, in our DFT code, 4 runs (175 atoms): 41 to 60 s each on one H100."]}